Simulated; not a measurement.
{"series": "Ordered monolayers: R–SO₃H → RSO₃* + ½ H₂; bare Co(0001); 3.81 molecules per nm²", "what_changes": "the tail", "about": "These values are gathered from the members' own records, and the series may have further members that aren't given here. A pair of members is compared in the methods that have both. The methods disagree on it if two put it in opposite orders, each by more than any stated margin, and it's otherwise too close to tell if one is within that margin. Signs are counted likewise. A percentage is null where the mean size is within the margin. Agreement between methods doesn't show that they're right.", "quantities": [{"quantity": "the energy of the equation, per molecule, in eV", "methods_and_checks": ["Plane-wave PAW DFT in VASP 6.6.1, at 0 K with no vibrations. rev-vdW-DF2 relaxed the structures, and r²SCAN+rVV10, optB88-vdW and BEEF-vdW are single points on those. These calculations missed our marks against measured monolayers, as their changes of work function are off by 69 to 87%, mostly too negative, and their energies are unchecked. A second, harder search of 55 random layers found a packing over 0.1 eV lower for 3 of them, by up to 0.3 eV (16%). It moved their changes of work function, which depend strongly on the packing, by about 0.14 eV (12%) on average, and by up to 1.6 eV."], "members": [{"member": "R = butyl", "rev-vdW-DF2": -1.5, "r²SCAN+rVV10": -1.65, "optB88-vdW": -1.76, "BEEF-vdW": -1.09}, {"member": "R = phenyl", "note": "This layer is overcrowded: in rev-vdW-DF2 that of 3.17 per nm², at -2.14 eV a molecule, is lower even per area.", "rev-vdW-DF2": -1.63, "r²SCAN+rVV10": -1.83, "optB88-vdW": -1.85, "BEEF-vdW": -1.18}, {"member": "R = octyl", "rev-vdW-DF2": -1.81, "r²SCAN+rVV10": -1.98, "optB88-vdW": -2.23, "BEEF-vdW": -1.27}, {"member": "R = 1H,1H,2H,2H-perfluorodecyl", "rev-vdW-DF2": -2.0, "r²SCAN+rVV10": -2.46, "optB88-vdW": -2.65, "BEEF-vdW": -1.77}, {"member": "R = dodecyl", "rev-vdW-DF2": -2.14, "r²SCAN+rVV10": -2.32, "optB88-vdW": -2.69, "BEEF-vdW": -1.45}, {"member": "R = octadecyl", "rev-vdW-DF2": -2.61, "r²SCAN+rVV10": -2.84, "optB88-vdW": -3.39, "BEEF-vdW": -1.7}], "agreement": {"margin": 0.1, "all methods": {"on_each_member's_sign": {"agree": 6, "disagree": 0}, "on_each_pair's_order": {"agree": 11, "disagree": 1, "too_close_to_tell": 3}}, "r²SCAN+rVV10 against rev-vdW-DF2": {"on_each_member's_sign": {"agree": 6, "disagree": 0}, "on_each_pair's_order": {"agree": 14, "disagree": 1}, "mean_difference": -0.232, "mean_absolute_difference_as_percent_of_the_mean_size": 11.9, "mean_absolute_difference_in_changes_between_members_as_percent_of_their_mean_size": 24.1}, "optB88-vdW against rev-vdW-DF2": {"on_each_member's_sign": {"agree": 6, "disagree": 0}, "on_each_pair's_order": {"agree": 13, "disagree": 0, "too_close_to_tell": 2}, "mean_difference": -0.48, "mean_absolute_difference_as_percent_of_the_mean_size": 24.6, "mean_absolute_difference_in_changes_between_members_as_percent_of_their_mean_size": 56.4}, "BEEF-vdW against rev-vdW-DF2": {"on_each_member's_sign": {"agree": 6, "disagree": 0}, "on_each_pair's_order": {"agree": 11, "disagree": 1, "too_close_to_tell": 3}, "mean_difference": 0.538, "mean_absolute_difference_as_percent_of_the_mean_size": 27.6, "mean_absolute_difference_in_changes_between_members_as_percent_of_their_mean_size": 59.6}}}, {"quantity": "the change of work function, in eV", "methods_and_checks": ["Plane-wave PAW DFT in VASP 6.6.1, at 0 K with no vibrations. rev-vdW-DF2 relaxed the structures, and r²SCAN+rVV10, optB88-vdW and BEEF-vdW are single points on those. These calculations missed our marks against measured monolayers, as their changes of work function are off by 69 to 87%, mostly too negative, and their energies are unchecked. A second, harder search of 55 random layers found a packing over 0.1 eV lower for 3 of them, by up to 0.3 eV (16%). It moved their changes of work function, which depend strongly on the packing, by about 0.14 eV (12%) on average, and by up to 1.6 eV."], "members": [{"member": "R = butyl", "rev-vdW-DF2": -0.54, "r²SCAN+rVV10": -0.6, "optB88-vdW": -0.49, "BEEF-vdW": -0.36}, {"member": "R = phenyl", "note": "This layer is overcrowded: in rev-vdW-DF2 that of 3.17 per nm², at -2.14 eV a molecule, is lower even per area.", "rev-vdW-DF2": -2.61, "r²SCAN+rVV10": -2.69, "optB88-vdW": -2.59, "BEEF-vdW": -2.41}, {"member": "R = octyl", "rev-vdW-DF2": -0.54, "r²SCAN+rVV10": -0.59, "optB88-vdW": -0.48, "BEEF-vdW": -0.37}, {"member": "R = 1H,1H,2H,2H-perfluorodecyl", "rev-vdW-DF2": -0.52, "r²SCAN+rVV10": -0.57, "optB88-vdW": -0.47, "BEEF-vdW": -0.29}, {"member": "R = dodecyl", "rev-vdW-DF2": -0.53, "r²SCAN+rVV10": -0.58, "optB88-vdW": -0.47, "BEEF-vdW": -0.36}, {"member": "R = octadecyl", "rev-vdW-DF2": -0.53, "r²SCAN+rVV10": -0.58, "optB88-vdW": -0.47, "BEEF-vdW": -0.35}], "agreement": {"margin": 0.3, "all methods": {"on_each_member's_sign": {"agree": 5, "disagree": 0, "too_close_to_tell": 1}, "on_each_pair's_order": {"agree": 5, "disagree": 0, "too_close_to_tell": 10}}, "r²SCAN+rVV10 against rev-vdW-DF2": {"on_each_member's_sign": {"agree": 6, "disagree": 0}, "on_each_pair's_order": {"agree": 5, "disagree": 0, "too_close_to_tell": 10}, "mean_difference": -0.0567, "mean_absolute_difference_as_percent_of_the_mean_size": 6.5, "mean_absolute_difference_in_changes_between_members_as_percent_of_their_mean_size": 1.7}, "optB88-vdW against rev-vdW-DF2": {"on_each_member's_sign": {"agree": 6, "disagree": 0}, "on_each_pair's_order": {"agree": 5, "disagree": 0, "too_close_to_tell": 10}, "mean_difference": 0.05, "mean_absolute_difference_as_percent_of_the_mean_size": 5.7, "mean_absolute_difference_in_changes_between_members_as_percent_of_their_mean_size": 2.3}, "BEEF-vdW against rev-vdW-DF2": {"on_each_member's_sign": {"agree": 5, "disagree": 0, "too_close_to_tell": 1}, "on_each_pair's_order": {"agree": 5, "disagree": 0, "too_close_to_tell": 10}, "mean_difference": 0.188, "mean_absolute_difference_as_percent_of_the_mean_size": 21.4, "mean_absolute_difference_in_changes_between_members_as_percent_of_their_mean_size": 3.7}}}]}